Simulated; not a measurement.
{"series": "Adsorption of ammonia and the methylamines on amorphous Si₃N₄ with 4.3 NH₂ and 4.3 NH per nm²", "what_changes": "the number of methyl groups", "about": "These values are gathered from the members' own records, and the series may have further members that aren't given here. A pair of members is compared in the methods that have both. The methods disagree on it if two put it in opposite orders, each by more than any stated margin, and it's otherwise too close to tell if one is within that margin. Signs are counted likewise. A percentage is null where the mean size is within the margin. Agreement between methods doesn't show that they're right.", "quantities": [{"quantity": "adsorption energy, in eV", "methods_and_checks": ["Plane-wave PAW DFT, with one adsorbate in a periodic slab's cell. A learned potential proposed the poses, r²SCAN+rVV10 relaxed the best, and the other functionals took its lowest structure, which they relaxed again on metals and left as it was elsewhere, so another form may be lower in them. Each value is for the lowest structure found in which the adsorbate stays whole, counted from the clean slab and the free adsorbate, and is negative for binding. A member that reacted in every start, or in effect in its lowest structure, is missing. Reactions weren't searched for and no barrier was calculated, so a member with no remark on a lower product may be only metastable too. Members can also differ in their cell, as each one's coverage shows, and unlike surfaces in their slab's thickness and in how fully they're ended."], "members": [{"member": "NH3", "note": "0.9 per nm²; N bonded to the surface's Si at 2.05 Å, hydrogen-bonded; counted from a metastable form of the clean slab; its class is unchecked against measurements", "r²SCAN+rVV10": -0.61, "rev-vdW-DF2": -0.54, "RPBE-D3": -0.53, "HSE06-D3": -0.57, "ωB97M-V": -0.54}, {"member": "HNMe2", "note": "0.9 per nm²; N bonded to the surface's Si at 2.12 Å, hydrogen-bonded; counted from a metastable form of the clean slab; its class is unchecked against measurements", "r²SCAN+rVV10": -0.81, "rev-vdW-DF2": -0.73, "RPBE-D3": -0.75, "HSE06-D3": -0.79, "ωB97M-V": -0.8}, {"member": "NMe3", "note": "0.9 per nm²; hydrogen-bonded; counted from a metastable form of the clean slab; its class is unchecked against measurements", "r²SCAN+rVV10": -0.56, "rev-vdW-DF2": -0.5, "RPBE-D3": -0.56, "HSE06-D3": -0.57, "ωB97M-V": -0.62}], "agreement": {"margin": 0.05, "all methods": {"on_each_member's_sign": {"agree": 3, "disagree": 0}, "on_each_pair's_order": {"agree": 2, "disagree": 0, "too_close_to_tell": 1}}, "rev-vdW-DF2 against r²SCAN+rVV10": {"on_each_member's_sign": {"agree": 3, "disagree": 0}, "on_each_pair's_order": {"agree": 2, "disagree": 0, "too_close_to_tell": 1}, "mean_difference": 0.07, "mean_absolute_difference_as_percent_of_the_mean_size": 10.6, "mean_absolute_difference_in_changes_between_members_as_percent_of_their_mean_size": 8.0}, "RPBE-D3 against r²SCAN+rVV10": {"on_each_member's_sign": {"agree": 3, "disagree": 0}, "on_each_pair's_order": {"agree": 2, "disagree": 0, "too_close_to_tell": 1}, "mean_difference": 0.0467, "mean_absolute_difference_as_percent_of_the_mean_size": 7.1, "mean_absolute_difference_in_changes_between_members_as_percent_of_their_mean_size": 32.0}, "HSE06-D3 against r²SCAN+rVV10": {"on_each_member's_sign": {"agree": 3, "disagree": 0}, "on_each_pair's_order": {"agree": 2, "disagree": 0, "too_close_to_tell": 1}, "mean_difference": 0.0167, "mean_absolute_difference_as_percent_of_the_mean_size": 3.5, "mean_absolute_difference_in_changes_between_members_as_percent_of_their_mean_size": 20.0}, "ωB97M-V against r²SCAN+rVV10": {"on_each_member's_sign": {"agree": 3, "disagree": 0}, "on_each_pair's_order": {"agree": 2, "disagree": 0, "too_close_to_tell": 1}, "mean_difference": 0.00667, "mean_absolute_difference_as_percent_of_the_mean_size": 7.1, "mean_absolute_difference_in_changes_between_members_as_percent_of_their_mean_size": 52.0}}}]}